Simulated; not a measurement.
{"series": "Re clusters on Mo(110)", "what_changes": "the number of atoms", "about": "These values are gathered from the members' own records, and the series may have further members that aren't given here. A pair of members is compared in the methods that have both. The methods disagree on it if two put it in opposite orders, each by more than any stated margin, and it's otherwise too close to tell if one is within that margin. Signs are counted likewise. A percentage is null where the mean size is within the margin. Agreement between methods doesn't show that they're right.", "quantities": [{"quantity": "binding of the last atom, against a lone adatom, in eV", "methods_and_checks": ["Slab DFT in our DFT code, on the lowest flat and heaped clusters that a search with learned potentials and DFT found. Each semilocal method relaxed those, and any hybrid's or VASP's values are single points. A positive binding is a gain. One that breaks or much stretches a bond of the slab counts as reacted, and is used only where no other was found, or where most clusters react. A cluster is heaped if an atom sits on top of others, or stands over 1.2 Å above one and clearly further from the slab, so an upright one counts. Any other is called flat, and can be tilted, puckered or even three-dimensional. Either may be a saddle. This method missed our own marks against measurements. In r²SCAN+rVV10, dimers' binding on metals had a median error of 47% (0.09 eV; always guessing the measured median gives 34%), too strong in 6 of 14, with the right sign in 10 of 11 changes over 0.1 eV. Lone atoms' binding, nearly all on metals, had a median error of 26% (0.53 eV; always guessing the measured median gives 15%), too strong in 21 of 26, with the right sign in 48 of 62 changes over 0.1 eV. Whether the flat cluster of six is the lower gave the observed wetting in 50 of 59 pairs, and wrongly said 'wets' in 9 and 'does not wet' in 0, while guessing that metals alone are wetted gets 50. No nitride, silica or passivated face was among these. The search can miss a form's lowest cluster, and the slab, its mesh or a sheet's cell can be too small. A search of twice the effort from another seed, on 25 random pairs whose surface mostly stays intact, ended over 0.1 eV lower for 8 of 129 structures and as much higher for 1 (by at most 1.2 eV, or 11% of that one's binding against free atoms). It found 6 forms that the first hadn't, and missed 3. With a denser mesh (and a metal one layer thicker) or a wider sheet, the binding per atom of 12 clusters of four against free atoms moved by at most 0.09 eV (2%). Heaped less flat moved by at most 0.11 eV (10% of its mean size), but for one case whose new search missed the lowest heap, by 2.0 eV."], "members": [{"member": "2 atoms", "r²SCAN+rVV10": 0.12, "RPBE": 0.05, "PBEsol": 0.17}, {"member": "3 atoms", "r²SCAN+rVV10": 0.5, "RPBE": 0.4, "PBEsol": 0.53}, {"member": "4 atoms", "r²SCAN+rVV10": 0.77, "RPBE": 0.56, "PBEsol": 0.87}, {"member": "5 atoms", "r²SCAN+rVV10": 0.47, "RPBE": 0.37, "PBEsol": 0.47}, {"member": "6 atoms", "r²SCAN+rVV10": 0.83, "RPBE": 0.56, "PBEsol": 0.81}], "agreement": {"margin": 0.05, "all methods": {"on_each_member's_sign": {"agree": 4, "disagree": 0, "too_close_to_tell": 1}, "on_each_pair's_order": {"agree": 8, "disagree": 1, "too_close_to_tell": 1}}, "RPBE against r²SCAN+rVV10": {"on_each_member's_sign": {"agree": 4, "disagree": 0, "too_close_to_tell": 1}, "on_each_pair's_order": {"agree": 8, "disagree": 0, "too_close_to_tell": 2}, "mean_difference": -0.15, "mean_absolute_difference_as_percent_of_the_mean_size": 27.9, "mean_absolute_difference_in_changes_between_members_as_percent_of_their_mean_size": 29.7}, "PBEsol against r²SCAN+rVV10": {"on_each_member's_sign": {"agree": 5, "disagree": 0}, "on_each_pair's_order": {"agree": 8, "disagree": 1, "too_close_to_tell": 1}, "mean_difference": 0.032, "mean_absolute_difference_as_percent_of_the_mean_size": 7.4, "mean_absolute_difference_in_changes_between_members_as_percent_of_their_mean_size": 16.9}}}, {"quantity": "energy per atom over the bulk metal, in eV", "methods_and_checks": ["Slab DFT in our DFT code, on the lowest flat and heaped clusters that a search with learned potentials and DFT found. Each semilocal method relaxed those, and any hybrid's or VASP's values are single points. A positive binding is a gain. One that breaks or much stretches a bond of the slab counts as reacted, and is used only where no other was found, or where most clusters react. A cluster is heaped if an atom sits on top of others, or stands over 1.2 Å above one and clearly further from the slab, so an upright one counts. Any other is called flat, and can be tilted, puckered or even three-dimensional. Either may be a saddle. This method missed our own marks against measurements. In r²SCAN+rVV10, dimers' binding on metals had a median error of 47% (0.09 eV; always guessing the measured median gives 34%), too strong in 6 of 14, with the right sign in 10 of 11 changes over 0.1 eV. Lone atoms' binding, nearly all on metals, had a median error of 26% (0.53 eV; always guessing the measured median gives 15%), too strong in 21 of 26, with the right sign in 48 of 62 changes over 0.1 eV. Whether the flat cluster of six is the lower gave the observed wetting in 50 of 59 pairs, and wrongly said 'wets' in 9 and 'does not wet' in 0, while guessing that metals alone are wetted gets 50. No nitride, silica or passivated face was among these. The search can miss a form's lowest cluster, and the slab, its mesh or a sheet's cell can be too small. A search of twice the effort from another seed, on 25 random pairs whose surface mostly stays intact, ended over 0.1 eV lower for 8 of 129 structures and as much higher for 1 (by at most 1.2 eV, or 11% of that one's binding against free atoms). It found 6 forms that the first hadn't, and missed 3. With a denser mesh (and a metal one layer thicker) or a wider sheet, the binding per atom of 12 clusters of four against free atoms moved by at most 0.09 eV (2%). Heaped less flat moved by at most 0.11 eV (10% of its mean size), but for one case whose new search missed the lowest heap, by 2.0 eV."], "members": [{"member": "2 atoms", "r²SCAN+rVV10": 1.39, "RPBE": 1.15, "PBEsol": 1.41}, {"member": "3 atoms", "r²SCAN+rVV10": 1.25, "RPBE": 1.02, "PBEsol": 1.26}, {"member": "4 atoms", "r²SCAN+rVV10": 1.11, "RPBE": 0.92, "PBEsol": 1.1}, {"member": "5 atoms", "r²SCAN+rVV10": 1.08, "RPBE": 0.9, "PBEsol": 1.08}, {"member": "6 atoms", "r²SCAN+rVV10": 1.01, "RPBE": 0.85, "PBEsol": 1.02}], "agreement": {"margin": 0.04, "all methods": {"on_each_member's_sign": {"agree": 5, "disagree": 0}, "on_each_pair's_order": {"agree": 9, "disagree": 0, "too_close_to_tell": 1}}, "RPBE against r²SCAN+rVV10": {"on_each_member's_sign": {"agree": 5, "disagree": 0}, "on_each_pair's_order": {"agree": 9, "disagree": 0, "too_close_to_tell": 1}, "mean_difference": -0.2, "mean_absolute_difference_as_percent_of_the_mean_size": 17.1, "mean_absolute_difference_in_changes_between_members_as_percent_of_their_mean_size": 22.6}, "PBEsol against r²SCAN+rVV10": {"on_each_member's_sign": {"agree": 5, "disagree": 0}, "on_each_pair's_order": {"agree": 9, "disagree": 0, "too_close_to_tell": 1}, "mean_difference": 0.006, "mean_absolute_difference_as_percent_of_the_mean_size": 0.9, "mean_absolute_difference_in_changes_between_members_as_percent_of_their_mean_size": 7.5}}}, {"quantity": "heaped less flat, for the whole cluster (positive if flat is lower), in eV", "methods_and_checks": ["Slab DFT in our DFT code, on the lowest flat and heaped clusters that a search with learned potentials and DFT found. Each semilocal method relaxed those, and any hybrid's or VASP's values are single points. A positive binding is a gain. One that breaks or much stretches a bond of the slab counts as reacted, and is used only where no other was found, or where most clusters react. A cluster is heaped if an atom sits on top of others, or stands over 1.2 Å above one and clearly further from the slab, so an upright one counts. Any other is called flat, and can be tilted, puckered or even three-dimensional. Either may be a saddle. This method missed our own marks against measurements. In r²SCAN+rVV10, dimers' binding on metals had a median error of 47% (0.09 eV; always guessing the measured median gives 34%), too strong in 6 of 14, with the right sign in 10 of 11 changes over 0.1 eV. Lone atoms' binding, nearly all on metals, had a median error of 26% (0.53 eV; always guessing the measured median gives 15%), too strong in 21 of 26, with the right sign in 48 of 62 changes over 0.1 eV. Whether the flat cluster of six is the lower gave the observed wetting in 50 of 59 pairs, and wrongly said 'wets' in 9 and 'does not wet' in 0, while guessing that metals alone are wetted gets 50. No nitride, silica or passivated face was among these. The search can miss a form's lowest cluster, and the slab, its mesh or a sheet's cell can be too small. A search of twice the effort from another seed, on 25 random pairs whose surface mostly stays intact, ended over 0.1 eV lower for 8 of 129 structures and as much higher for 1 (by at most 1.2 eV, or 11% of that one's binding against free atoms). It found 6 forms that the first hadn't, and missed 3. With a denser mesh (and a metal one layer thicker) or a wider sheet, the binding per atom of 12 clusters of four against free atoms moved by at most 0.09 eV (2%). Heaped less flat moved by at most 0.11 eV (10% of its mean size), but for one case whose new search missed the lowest heap, by 2.0 eV."], "members": [{"member": "4 atoms", "r²SCAN+rVV10": 2.25, "RPBE": 1.84, "PBEsol": 2.21}, {"member": "5 atoms", "r²SCAN+rVV10": 0.93, "RPBE": 0.73, "PBEsol": 0.81}, {"member": "6 atoms", "r²SCAN+rVV10": 1.08, "RPBE": 0.74, "PBEsol": 0.96}], "agreement": {"margin": 0.05, "all methods": {"on_each_member's_sign": {"agree": 3, "disagree": 0}, "on_each_pair's_order": {"agree": 2, "disagree": 0, "too_close_to_tell": 1}}, "RPBE against r²SCAN+rVV10": {"on_each_member's_sign": {"agree": 3, "disagree": 0}, "on_each_pair's_order": {"agree": 2, "disagree": 0, "too_close_to_tell": 1}, "mean_difference": -0.317, "mean_absolute_difference_as_percent_of_the_mean_size": 22.3, "mean_absolute_difference_in_changes_between_members_as_percent_of_their_mean_size": 15.9}, "PBEsol against r²SCAN+rVV10": {"on_each_member's_sign": {"agree": 3, "disagree": 0}, "on_each_pair's_order": {"agree": 3, "disagree": 0}, "mean_difference": -0.0933, "mean_absolute_difference_as_percent_of_the_mean_size": 6.6, "mean_absolute_difference_in_changes_between_members_as_percent_of_their_mean_size": 6.1}}}]}